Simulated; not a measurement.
{"property": "nucleation of a metal on a surface: a small cluster", "metal": "Ir", "atoms": 3, "substrate": "Mo(110), with half a layer of O in threefold hollows (2×1)", "series": ["Ir clusters on Mo(110), with half a layer of O in threefold hollows (2×1), by the number of atoms", "Clusters of 3 atoms on Mo(110), with half a layer of O in threefold hollows (2×1), by the metal", "Clusters of 3 Ir atoms, by the substrate"], "slab": "The slab was cut from the bulk crystal, with 4 atomic layers. The lowest 2 are held at the bulk's places. Its cell has 72 atoms. The pattern of O is borrowed from W(110).", "method": "Plane-wave PAW DFT, with a dipole correction, a 3×3 k-mesh and 0.15 eV of Gaussian smearing, from which the energies are extrapolated to none. r²SCAN+rVV10 (cutoff 570 eV) chose the structures. RPBE (510 eV) and PBEsol (510 eV) relaxed those again wherever they give a value, with no wider search. All are on r²SCAN+rVV10's lattice. In the DFT code each final energy had a search for lower electronic states with collinear spins, which doesn't try every magnetic order. There is no spin–orbit, zero-point or thermal term, and no vibrations were calculated. The free atom is in each method's lowest state, which needn't be the real atom's.", "search": "The learned potentials PET-MAD-S v1.6.0 and PET-OMat-S v1.0.0 (with D3) and a third one relaxed 594 random, grown and altered starts, some of them as deep as the lone adatom, and any that split or came within 4.3 Å of its periodic image was dropped. r²SCAN+rVV10 at 450 eV on a 2×2 k-mesh shifted off Γ began to relax 16 of their low structures, and went on with 3, of which 1 had the full settings. A potential also chose some of the relaxations' steps, but every structure here ends on DFT's own forces (at most 0.06 eV/Å, or 0.08 in the other relaxed methods). The lone adatom was relaxed from a structure that another search had found.", "definitions": "On the learned potentials most of this metal's clusters break bonds of this surface, so flat and heaped ones aren't compared. The energies are of the lowest structure that was met by relaxing clusters onto the surface, and include any reaction, so the binding against free atoms is only a lower bound. A positive binding is a gain.", "known_errors": "This method missed our own marks against measurements. In r²SCAN+rVV10, dimers' binding on metals had a median error of 47% (0.09 eV; always guessing the measured median gives 34%), too strong in 6 of 14, with the right sign in 10 of 11 changes over 0.1 eV. Lone atoms' binding, nearly all on metals, had a median error of 26% (0.53 eV; always guessing the measured median gives 15%), too strong in 21 of 26, with the right sign in 48 of 62 changes over 0.1 eV. Whether the flat cluster of six is the lower gave the observed wetting in 50 of 59 pairs, and wrongly said 'wets' in 9 and 'does not wet' in 0, while guessing that metals alone are wetted gets 50. No nitride, silica or passivated face was among these. A search of twice the effort from another seed, on 5 random pairs of this sort, ended over 0.1 eV lower for 3 of 10 structures and as much higher for 1 (by at most 0.6 eV, or 4% of that one's binding against free atoms).", "doubts": ["Some of these results are doubtful; see the notes after them."], "energies_eV": {"binding per atom, against lone adatoms": {"r²SCAN+rVV10": 0.58, "RPBE": 0.48, "PBEsol": 0.62}, "energy per atom over the bulk metal": {"r²SCAN+rVV10": 0.76, "RPBE": 0.56, "PBEsol": 0.7}, "binding per atom, against free atoms": {"r²SCAN+rVV10": 6.82, "RPBE": 5.97, "PBEsol": 7.68}}, "agreement_on_the_sign": {"binding per atom, against lone adatoms": "all 3 methods agree"}, "structures_in_r²SCAN+rVV10": {"surface_cell_ang": [[10.89, 0.0], [-3.63, 10.27]], "lowest": {"shape": "a line", "distances_between_neighbours_ang": [2.71, 2.73], "each_atom's_nearest_in_the_slab_ang": ["Mo 2.42, Mo 2.50, Mo 2.68", "Mo 2.48, Mo 2.53, Mo 2.67, Mo 2.74", "Mo 2.46, Mo 2.47, Mo 2.71, Mo 2.74"], "heights_over_the_clean_slab's_highest_atom_but_H_ang": [0.59, 0.63, 0.59], "slab_bonds_parted": {"Mo–O": 8}, "largest_move_of_a_slab_atom_but_H_ang": 1.99, "bader_charge_e": -2.07, "atoms'_Hirshfeld_moments_muB": [0.0, 0.0, 0.0], "moment_of_the_cell_muB": 0.0, "work_function_eV": 5.08, "binding_within_the_cluster_lifted_off_and_frozen_eV": 5.44, "binding_of_that_frozen_cluster_to_the_slab_eV": 15.02, "distance_to_its_periodic_image_ang": 5.5, "atoms_from_its_middle_ang": ["Ir -0.85 2.59 -0.01", "Ir 0.03 0.00 0.02", "Ir 0.82 -2.59 -0.01"], "nearest_slab_atoms_ang": ["Mo -0.13 4.06 -1.79", "Mo -0.16 -4.10 -1.69", "Mo 1.68 -1.08 -1.77", "Mo 0.82 1.49 -1.80", "Mo -1.93 1.00 -1.62", "Mo -1.07 -1.52 -1.68", "Mo 2.54 -3.74 -1.77", "Mo -2.80 3.70 -1.68", "O -1.57 -4.83 -0.50", "O -2.49 -2.27 -0.50"]}}, "lone_adatom": {"binding_against_the_free_atom_eV": {"r²SCAN+rVV10": 6.24, "RPBE": 5.49, "PBEsol": 7.06}, "in_r²SCAN+rVV10": {"each_atom's_nearest_in_the_slab_ang": ["Mo 2.40, Mo 2.44"], "heights_over_the_clean_slab's_highest_atom_but_H_ang": [0.67], "slab_bonds_parted": {"Mo–O": 2}, "largest_move_of_a_slab_atom_but_H_ang": 2.57, "bader_charge_e": -0.67, "atoms'_Hirshfeld_moments_muB": [0.0], "moment_of_the_cell_muB": 0.0, "work_function_eV": 4.92}}, "free_atom's_unpaired_electrons": {"r²SCAN+rVV10": 3.0, "RPBE": 3.0, "PBEsol": 3.0}, "bulk_metal_cohesive_energy_eV": {"r²SCAN+rVV10": 7.58, "RPBE": 6.53, "PBEsol": 8.38}, "clean_slab_in_r²SCAN+rVV10": {"work_function_eV": 5.16}, "other_runs": "Those of the lone adatom, the clean slab and the other references are in this pair's record of two atoms, and each smaller cluster's in its own.", "notes_on_the_results": {"doubts": ["Under the lone adatom, a slab atom over 4.5 Å away moved by 2.6 Å, so its energy may include a change of the surface itself.", "Under the lowest cluster, a slab atom over 4.5 Å away moved by 2.0 Å, so its energy may include a change of the surface itself.", "On the learned potentials, bonds of the slab parted under 94% of the clusters of four that were let down on it. Such structures are many, so a lower one may well have been missed, for the lone adatom too."]}, "run_times": ["relaxations with a learned potential, and not DFT, 2 runs (75 atoms): 9 to 18 s each on one shared H100.", "search for a cluster's structures on the learned potential PET-MAD-S v1.6.0 (75 atoms): 588 s on 8 vCPUs (Intel Xeon).", "search for a cluster's structures on the learned potential PET-OMat-S v1.0.0 (75 atoms): 851 s on 8 vCPUs (Intel Xeon).", "r²SCAN+rVV10 points of a first look at a cluster, in the DFT code, 2 runs (75 atoms): 313 to 381 s each on 8 vCPUs (AMD EPYC).", "r²SCAN+rVV10 points of a first look at a cluster (first steps chosen on PET-OMat-S v1.0.0, corrected to them), in the DFT code, 4 runs (75 atoms): 236 to 544 s each on 8 vCPUs (AMD EPYC, Intel Xeon).", "r²SCAN+rVV10 points of a first look at a cluster (first steps chosen on PET-MAD-S v1.6.0, corrected to them), in the DFT code, 2 runs (75 atoms): 230 to 242 s each on 8 vCPUs (AMD EPYC).", "r²SCAN+rVV10 points that relax a cluster (first steps chosen on PET-OMat-S v1.0.0, corrected to them), in the DFT code (75 atoms): 502 s on 8 vCPUs (AMD EPYC).", "r²SCAN+rVV10 points that relax a cluster, with the search for lower states (first steps chosen on PET-OMat-S v1.0.0, corrected to them), in the DFT code (75 atoms): 1,534 s on 16 vCPUs (AMD EPYC).", "search for a cluster's structures at the lone adatom's depth, on the learned potential PET-MAD-S v1.6.0, 2 runs (75 atoms): 72 to 93 s each on 16 vCPUs (AMD EPYC, Intel Xeon).", "search for a cluster's structures at the lone adatom's depth, on the learned potential PET-OMat-S v1.0.0, 2 runs (75 atoms): 141 to 155 s each on 16 vCPUs (AMD EPYC, Intel Xeon).", "r²SCAN+rVV10 points of a first look at a cluster (first steps chosen on PET-MAD-S v1.6.0, corrected to them), in the DFT code, 4 runs (75 atoms): 23 to 32 s each on one H100.", "r²SCAN+rVV10 points of a first look at a cluster (first steps chosen on PET-OMat-S v1.0.0, corrected to them), in the DFT code, 4 runs (75 atoms): 19 to 24 s each on one H100.", "RPBE points that relax a cluster, with the search for lower states (first steps chosen on PET-OMat-S v1.0.0, corrected to them), in the DFT code (75 atoms): 489 s on 16 vCPUs (AMD EPYC).", "PBEsol points that relax a cluster, with the search for lower states (first steps chosen on PET-OMat-S v1.0.0, corrected to them), in the DFT code (75 atoms): 543 s on 16 vCPUs (AMD EPYC).", "r²SCAN+rVV10 single points of a cluster lifted off its slab, with the search for lower states, in the DFT code (3 atoms): 465 s on 8 vCPUs (AMD EPYC 9755)."]}